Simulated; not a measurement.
{"formula": "Cs3TiF8", "space_group": "Cmcm", "property": "a calculation that gave no result", "of": {"calculation": "magnetocrystalline anisotropy", "settings": {"functional": "r2SCAN", "self-consistent": false}}, "method": {"name": "magnetocrystalline anisotropy, for the crystal as relaxed in r²SCAN", "program": "dft"}, "notes": ["The remaining notes are on the crystal's structure and ground state.", "Where the moments lie on non-metals, the gap in r²SCAN can be far narrower than a hybrid functional's.", "r²SCAN can choose the wrong magnetic order, or give one to a crystal that really has none."], "caution": "The crystal's structure or ground state is in some doubt; see the notes after the results.", "structure": {"cell": {"a": 8.564, "b": 16.962, "c": 7.093}, "sites": [["Cs", "4c", 0, 0.1946, 0.25], ["Cs", "8g", 0.2462, 0.9251, 0.25], ["Ti", "4c", 0, 0.6681, 0.25], ["F", "8f", 0, 0.0545, 0.0394], ["F", "8f", 0, 0.3378, 0.0153], ["F", "8g", 0.1513, 0.748, 0.25], ["F", "8g", 0.1587, 0.5919, 0.25]], "relaxed_in": "r²SCAN", "starting_structure": "a guess, made by putting other elements into another crystal's structure, and relaxing or resizing it with learned potentials"}, "ground_state": {"method": "r²SCAN", "program": "dft", "energy_above_hull_meV_per_atom": 31, "magnetic_order": "ferromagnetic", "kind_of_order_is_decided_in_this_method": false}, "notes_on_the_results": {"notes": ["The anisotropy is not settled, since the spins' response to spin–orbit coupling comes out unstable. An unstable response may be the method's fault, or the calculated collinear order may be no minimum.", "The remaining notes are on the crystal's structure and ground state.", "The magnetic order is undecided, since the lowest states are too close to rank with confidence.", "The gap depends on the order: in r²SCAN and on the same k-points, another state, with opposed spins and no net moment, has a gap that is 0.16 eV wider."]}, "run_times": {"this_calculation": ["r²SCAN single point with force-theorem magnetic anisotropy, stopped by an error, 3 runs (24 atoms, 24 k-points, spin-polarised): 59 to 92 s each on 16 vCPUs (Intel Xeon), summing to 3.6 min."]}}